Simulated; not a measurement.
{"formula": "K2VS3", "space_group": "P-1", "property": "magnetic ground state among collinear orders", "method": {"name": "r²SCAN+rVV10", "program": "dft", "known_error": "On insulators without a U in our tests, it told rightly whether a magnet has a net moment or is an antiferromagnet in 124 of 135, missed measured ordered moments by 0.4 μB on average, and gave an order to 9 of 22 that really have none. Its competing phases and elements may have used any of our builds. Put on one zero, their energies agreed within 0.13 meV per atom in nine of ten, but about one magnetic run in fifty ended in another state."}, "caution": "Some of these results are doubtful; see the notes after them.", "values": {"magnetic_order": "none", "kind_of_order_is_decided_in_this_method": true, "net_moment_μB_per_formula_unit": 0.0}, "structure": {"cell": {"a": 6.672, "b": 7.056, "c": 8.107, "alpha": 73.81, "beta": 68.84, "gamma": 66.21}, "sites": [["K", "2i", 0.086, 0.1911, 0.1426], ["K", "2i", 0.343, 0.5605, 0.3091], ["V", "2i", 0.3761, 0.0517, 0.6695], ["S", "2i", 0.1612, 0.3645, 0.7224], ["S", "2i", 0.275, 0.9438, 0.4875], ["S", "2i", 0.3893, 0.8243, 0.9077]], "relaxed_in": "r²SCAN+rVV10", "starting_structure": "a guess, made by putting other elements into another crystal's structure, and relaxing or resizing it with learned potentials"}, "ground_state": {"method": "r²SCAN+rVV10", "program": "dft", "energy_above_hull_meV_per_atom": 2}, "notes_on_the_results": {"notes": ["No lower state came from starting with parallel or opposed spins.", "At its size, the gap in r²SCAN+rVV10 is typically 20 to 40% too narrow, by our tests, and can be under half the real one."]}}